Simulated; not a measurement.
{"solid": "NbCl5", "about": "A crystal that was tested as a rival to conductors in their atomic layer deposition. It may be unstable, or no solid at these temperatures. It was relaxed from 2 structures of databases, of which the lowest goes on, with no shaking. No other forms were searched, so this needn't be the lowest or the usual one.", "method": "Plane-wave PAW DFT, with no Hubbard U or spin–orbit coupling. rev-vdW-DF2 made the structures, and the other functionals are single points on those. Each energy had a search for lower electronic states, and is extrapolated to no smearing. optB88-vdW is close kin to rev-vdW-DF2, so their agreement shows little, and RPBE has no dispersion, which leaves layered and molecular crystals strained or unbound. Every functional's thermal terms come from rev-vdW-DF2's harmonic phonons (by phonopy), at a fixed volume, with no electronic, magnetic or configurational entropy. Melting, sublimation and other changes of phase are ignored.", "lab_check": "This sort of solid hasn't been checked against measurements here.", "formation_in_eV_an_atom": {"from": "solid Nb and Cl₂ as an ideal gas at 1 bar", "static_energy": {"rev-vdW-DF2": -1.443, "r²SCAN+rVV10": -1.577, "optB88-vdW": -1.526, "RPBE": -1.207}, "agreement_on_that": "The methods agree on the sign, and range over 0.37 eV an atom, or 26% of their mean.", "enthalpy_at_298_K": {"rev-vdW-DF2": -1.426, "r²SCAN+rVV10": -1.56, "optB88-vdW": -1.509, "RPBE": -1.19}, "free_energy_at_200_°C": {"rev-vdW-DF2": -1.119, "r²SCAN+rVV10": -1.253, "optB88-vdW": -1.202, "RPBE": -0.883}, "free_energy_at_300_°C": {"rev-vdW-DF2": -1.056, "r²SCAN+rVV10": -1.191, "optB88-vdW": -1.14, "RPBE": -0.821}, "free_energy_at_400_°C": {"rev-vdW-DF2": -0.995, "r²SCAN+rVV10": -1.129, "optB88-vdW": -1.078, "RPBE": -0.759}}, "in_rev-vdW-DF2": {"space_group": "C2/m (12)", "volume_in_Å³_an_atom": 26.59, "shortest_distances_in_Å": {"Cl–Cl": 3.259, "Cl–Nb": 2.276}, "structure": {"cell": {"a_Å": 12.816, "b_Å": 12.816, "c_Å": 5.83, "alpha": 90.354, "beta": 90.354, "gamma": 88.246}, "fractional_positions": "Nb 0.7777 0.5558 0.4857; Nb 0.4442 0.2223 0.5143; Nb 0.2223 0.4442 0.5143; Nb 0.5558 0.7777 0.4857; Nb 0.1109 0.8891 0.0000; Nb 0.8891 0.1109 0.0000; Cl 0.6625 0.4673 0.2508; Cl 0.5327 0.3375 0.7492; Cl 0.3375 0.5327 0.7492; Cl 0.4673 0.6625 0.2508; Cl 0.8022 0.4194 0.7304; Cl 0.5806 0.1978 0.2696; Cl 0.7523 0.1355 0.7535; Cl 0.8645 0.2477 0.2465; Cl 0.2477 0.8645 0.2465; Cl 0.1355 0.7523 0.7535; Cl 0.8007 0.9955 0.2291; Cl 0.0045 0.1993 0.7709; Cl 0.1993 0.0045 0.7709; Cl 0.9955 0.8007 0.2291; Cl 0.9481 0.9481 0.7718; Cl 0.0519 0.0519 0.2282; Cl 0.7186 0.7186 0.2603; Cl 0.2814 0.2814 0.7397; Cl 0.5313 0.9143 0.2414; Cl 0.0857 0.4687 0.7586; Cl 0.4687 0.0857 0.7586; Cl 0.9143 0.5313 0.2414; Cl 0.6713 0.8661 0.7200; Cl 0.1339 0.3287 0.2800; Cl 0.3287 0.1339 0.2800; Cl 0.8661 0.6713 0.7200; Cl 0.6148 0.6148 0.7105; Cl 0.3852 0.3852 0.2895; Cl 0.4194 0.8022 0.7304; Cl 0.1978 0.5806 0.2696"}, "other_forms": [{"space_group": "P2_1/c (14)", "higher_by_eV_an_atom": 0.002}], "phonons": {"atoms_in_the_supercell": 72, "highest_in_cm⁻¹_with_no_LO–TO_splitting": 417, "zero_point_energy_in_eV_an_atom": 0.033, "entropy_at_298_K_in_J/K_a_mole_of_formula_units": 216.6}}, "Kohn–Sham_gap_in_eV_on_the_k-mesh,_which_can_miss_the_band_edges_or_a_crossing": {"rev-vdW-DF2": 2.13, "r²SCAN+rVV10": 2.44, "optB88-vdW": 2.13, "RPBE": 2.21}, "doubts": ["Some of these results are doubtful; see the notes after them."], "notes_on_the_results": {"doubts": ["0.6% of its modes are imaginary, down to 27i cm⁻¹, so either this structure would distort or the supercell or its k-mesh is too small. They count as 50 cm⁻¹, which makes its entropy doubtful."]}, "run_times": ["rev-vdW-DF2 relaxation of a crystal, 2 runs (24 to 36 atoms): 22 to 24 s each on 16 vCPUs (AMD EPYC).", "rev-vdW-DF2 single point, with a search for lower electronic states, 2 runs (24 to 36 atoms): 21 to 23 s each on 16 vCPUs (AMD EPYC).", "r²SCAN+rVV10 single point, with a search for lower electronic states (36 atoms): 30 s on 16 vCPUs (AMD EPYC).", "optB88-vdW single point, with a search for lower electronic states (36 atoms): 20 s on 16 vCPUs (AMD EPYC).", "RPBE single point, with a search for lower electronic states (36 atoms): 19 s on 16 vCPUs (AMD EPYC).", "rev-vdW-DF2 forces for phonopy's finite displacements, in the DFT code (72 atoms): 309 s on 16 vCPUs (AMD EPYC)."]}